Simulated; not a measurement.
{"material": "amorphous Sb₂₄Ge₁₇Si₁₅Se₄₄", "family": "chalcogenide glasses", "design": {"Ge": 17, "As": 0, "Sb": 24, "Si": 15, "Ga": 0, "chalcogens": {"Se": 100}}, "nominal_atomic_percent": {"Sb": 24, "Ge": 17, "Si": 15, "Se": 44.0}, "method": "One small cell of this glass, which a learned potential quenched from the melt. r²SCAN-D3 in the DFT code relaxed the atoms without spin, in a cell whose volume the potential had set, and HSE06 was run on the result. A gap lies between a cell's highest filled and lowest empty levels at Γ. The gap without tail states leaves about four orbitals per hundred atoms out of each band. The formation energy is from the elements' crystals, with no correction. The quench is many orders of magnitude faster than any real melt's, and the glass has no hydrogen or pores, so a deposited film may be denser or lighter. This composition may crystallise or unmix when it is really melted. In tests r²SCAN-D3 lowered the potential's resting cells by 20 to 75 meV/atom, so the potential's structures are approximate.", "check_against_measurements": "None of these values has been checked against measurements.", "atoms_in_the_cell": {"Ge": 14, "Sb": 20, "Se": 36, "Si": 12}, "shows_crystalline_order": false, "formation_energy_ev_per_atom": -0.17, "r2scan_gap_ev": 0.822, "r2scan_gap_without_tail_states_ev": 1.571, "hse06_gap_ev": 1.124, "hse06_gap_without_tail_states_ev": 1.954, "relaxation": {"converged": true, "steps": 19, "energy_change_ev": -1.521, "largest_force_left_ev_per_angstrom": 0.046}, "structure_from_the_learned_potential": {"cubic_cell_side_angstrom": 13.555, "positions_angstrom": {"Ge": [[4.391, 7.503, 0.132], [9.489, 4.211, 11.852], [7.357, 0.708, 1.759], [5.675, 10.672, 2.282], [2.462, 0.907, 6.838], [11.543, 5.681, 12.012], [8.886, 10.543, 10.073], [9.408, 9.636, 4.217], [8.043, 10.049, 2.136], [11.164, 7.559, 10.447], [5.689, 8.704, 11.839], [4.509, 8.53, 2.39], [5.669, 11.228, 11.915], [4.732, 12.051, 0.454]], "Sb": [[7.437, 8.407, 9.364], [2.349, 11.823, 6.508], [5.444, 11.914, 4.567], [6.488, 9.795, 6.95], [9.877, 7.457, 8.106], [8.24, 3.067, 0.587], [2.04, 6.282, 10.613], [1.92, 6.517, 13.475], [0.457, 8.92, 0.287], [11.618, 7.359, 0.645], [9.324, 13.19, 5.007], [2.513, 0.579, 11.977], [7.779, 12.692, 11.25], [13.194, 10.319, 11.428], [6.799, 0.888, 4.401], [13.077, 12.297, 6.514], [3.314, 1.961, 4.534], [2.802, 12.758, 3.765], [10.473, 9.615, 12.055], [8.628, 12.218, 0.477]], "Se": [[10.972, 13.314, 0.887], [7.898, 4.618, 10.09], [11.118, 2.805, 4.503], [1.564, 4.51, 7.754], [3.962, 8.754, 10.057], [0.981, 2.823, 3.754], [12.228, 3.19, 0.859], [13.528, 1.33, 7.191], [10.359, 1.981, 11.389], [2.35, 12.193, 0.171], [12.765, 6.235, 2.756], [13.253, 8.066, 5.935], [3.831, 1.56, 8.681], [8.095, 8.082, 0.705], [5.184, 0.82, 0.805], [6.003, 7.148, 3.718], [4.035, 4.533, 10.678], [10.26, 10.868, 8.07], [13.473, 4.352, 11.043], [5.623, 5.42, 0.397], [2.34, 9.27, 3.384], [2.244, 2.681, 0.085], [5.604, 11.857, 8.305], [13.367, 8.318, 9.793], [8.272, 4.186, 6.428], [2.395, 5.755, 4.373], [5.028, 4.718, 7.004], [11.616, 9.978, 3.27], [12.937, 13.085, 4.043], [2.201, 11.961, 9.774], [8.706, 4.802, 2.48], [9.532, 0.767, 7.331], [11.276, 3.848, 8.225], [3.108, 7.982, 6.962], [9.746, 7.288, 4.575], [13.506, 0.751, 11.698]], "Si": [[10.087, 2.816, 6.554], [13.043, 1.616, 4.919], [11.915, 7.867, 4.081], [4.237, 11.05, 9.989], [3.61, 3.816, 8.574], [3.059, 5.735, 6.54], [10.524, 1.838, 0.108], [7.106, 6.343, 1.86], [8.806, 10.891, 6.262], [0.191, 2.767, 12.733], [9.283, 4.965, 8.317], [1.825, 7.843, 5.068]]}}, "structure_relaxed_by_dft": {"cubic_cell_side_angstrom": 13.555, "positions_angstrom": {"Ge": [[4.385, 7.662, 0.162], [9.558, 4.273, 12.028], [7.342, 0.754, 1.941], [5.644, 10.792, 2.381], [2.68, 0.96, 6.854], [11.66, 5.692, 11.814], [8.939, 10.378, 9.693], [9.436, 9.704, 4.04], [7.997, 10.183, 2.056], [11.337, 7.659, 10.324], [6.093, 8.435, 12.014], [4.521, 8.64, 2.444], [5.735, 11.007, 11.954], [4.839, 12.092, 0.456]], "Sb": [[7.634, 8.178, 9.02], [2.436, 11.854, 6.762], [5.204, 11.949, 4.684], [6.55, 9.652, 6.776], [10.14, 7.288, 7.964], [8.166, 3.038, 0.641], [2.082, 6.651, 10.452], [1.89, 6.826, 13.314], [0.278, 9.141, 0.181], [11.583, 7.346, 0.393], [9.21, 13.294, 5.073], [2.614, 0.508, 12.091], [7.33, 12.421, 10.305], [13.059, 10.586, 11.343], [6.623, 0.839, 4.524], [13.233, 12.497, 7.402], [3.17, 1.825, 4.34], [2.474, 12.6, 3.919], [10.33, 9.683, 11.825], [8.579, 12.317, 0.502]], "Se": [[10.907, 13.334, 1.121], [7.927, 4.647, 10.264], [11.157, 2.846, 4.8], [1.65, 4.57, 7.622], [4.18, 8.49, 10.028], [0.766, 2.579, 3.721], [12.258, 3.15, 0.842], [0.259, 1.572, 7.371], [10.258, 1.931, 11.507], [2.447, 12.064, 0.272], [12.794, 6.292, 2.471], [13.243, 7.891, 5.697], [3.832, 1.706, 8.836], [8.021, 8.117, 0.732], [5.151, 0.839, 0.904], [6.02, 7.31, 3.838], [4.027, 4.827, 10.637], [10.364, 10.744, 7.71], [0.025, 4.423, 11.061], [5.416, 5.483, 0.603], [2.321, 9.327, 3.324], [2.281, 2.745, 0.077], [5.604, 11.642, 8.377], [13.402, 8.732, 9.557], [8.366, 4.174, 6.542], [2.509, 5.653, 4.115], [5.071, 4.731, 6.917], [11.629, 9.985, 3.041], [12.632, 12.843, 4.863], [2.179, 11.827, 10.003], [8.498, 4.774, 2.575], [9.617, 0.643, 7.477], [11.252, 3.613, 8.553], [3.035, 7.94, 6.734], [9.724, 7.368, 4.405], [0.074, 0.789, 11.586]], "Si": [[10.095, 2.745, 6.815], [12.99, 1.528, 5.157], [11.895, 7.845, 3.834], [4.123, 10.775, 10.188], [3.655, 3.961, 8.584], [3.133, 5.701, 6.298], [10.48, 1.848, 0.21], [6.982, 6.391, 1.955], [8.782, 10.899, 6.065], [0.245, 2.771, 12.723], [9.344, 4.923, 8.526], [1.798, 7.721, 4.823]]}}, "run_times": ["a learned potential's quench at 0.5 K/ps in LAMMPS, 4 melts to a run, 4 runs (400 atoms): 5,341 to 5,371 s each on 4 vCPUs (AMD EPYC).", "a learned potential's quench of 6 small cells in LAMMPS (82 atoms): 183 s on 4 vCPUs (Intel Xeon).", "r²SCAN-D3 relaxation, 6 runs (77 to 82 atoms): 78 to 190 s each on 16 vCPUs (AMD EPYC).", "r²SCAN-D3 single point, 6 runs (77 to 82 atoms): 8 to 52 s each on 16 vCPUs (AMD EPYC, Intel Xeon).", "HSE06 single point, 6 runs (77 to 82 atoms): 22 to 113 s each on 16 vCPUs (AMD EPYC, Intel Xeon)."]}